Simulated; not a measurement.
{"material": "I4/mmm Sr₄P₂O(001) on Fm-3m CaO(100)", "family": "junctions of semiconductors and insulators", "design": {"substrate": "CaO", "film": "Sr4P2O", "fit": 1}, "method": "One abrupt interface between two stoichiometric slabs in vacuum, at 0 K, with the film strained to the substrate. Indices are on the axes of each space group's standard setting. Each crystal was relaxed beforehand in r²SCAN+rVV10 in VASP. The learned potential PET-MAD ranked its faces and endings, and with D3 chose the arrangement, and but for magnetic metals and some other magnets set the film's thinning and inner displacements and each slab's far face, which DFT holds as they are. r²SCAN+rVV10 in our DFT code (PAW, 480 eV, dipole correction) relaxed up to 6 Å on each side of the interface, and the same atoms of each slab alone, for up to three pairs of endings. The values are those of the pair with the highest work of separation less the cost of its two cuts, which is the potential's less what the bare slabs gain in DFT. Band edges are those of the unstrained bulk crystals in HSE06, plus any spin–orbit shift from r²SCAN in VASP, lined up by the atoms' potentials in each slab's middle, and followed to the interface along any field there.", "check_against_measurements": {"summary": "The valence offsets were compared with published measurements on 103 pairs, whatever face was measured, and the conduction offsets on 40, many of them derived from measured gaps. They were 0.91 and 0.93 eV off (root mean square). Half of the valence offsets were within 0.38 eV, but 19 missed by over 1 eV, and the worst by 3.9 eV. Sorted afterwards, those with a face that is said to be made neutral by a partly filled plane, or with a warning of a field, did no better than predicting no change, and those with a gap of over 6 eV were about 1.2 eV off. The work and the dipole are unchecked. About a fifth of the library was added after this comparison: most of its magnets, ordered alloys and semimetals, every crystal of over 24 atoms, and those with Pr, Nd or a noble gas.", "properties": {"valence offset": {"bar": "missed, with a mean error in a change of 0.92 eV, against a bar of 0.35 and 1.76 for predicting no change", "least_change_taken_as_resolved": "0.95 eV"}, "conduction offset": {"bar": "missed, with a mean error in a change of 0.70 eV, against a bar of 0.35 and 1.42 for predicting no change", "least_change_taken_as_resolved": "0.95 eV"}}}, "known_limit": "Our DFT code often warns that a k-mesh, which is shifted off Γ, lacks the crystal's symmetry. For 107 bulk crystals with that warning, the HSE06 gaps were within 0.1 eV of VASP's. Its effect on the slabs is untested.", "warnings": ["Nothing tests how far the two crystals would react in time, or whether this interface could be grown. Other faces, endings or oxygen contents can give very different values."], "substrate": {"formula": "CaO", "space_group": "Fm-3m", "lattice_lengths_A": [4.793, 4.793, 4.793], "face": "(100)", "cells_in_the_ending": 1, "outer_planes_before_relaxing": "CaO, CaO at 2.4 Å", "on_the_relaxed_bare_face": "each element's outermost atom lies at a depth of 0.0 Å for Ca and 0.0 Å for O", "hse06_gap_eV": 5.31, "r2scan_rvv10_gap_without_spin_orbit_coupling_eV": 4.16, "spin_orbit_coupling_included": false, "bare_ionisation_energy_eV": 5.2, "bare_electron_affinity_eV": -0.12}, "film": {"formula": "Sr4P2O", "space_group": "I4/mmm", "lattice_lengths_A": [4.796, 4.796, 15.947], "face": "(001)", "cells_in_the_ending": 1, "outer_planes_before_relaxing": "Sr, P at 0.6 Å, Sr₂O at 2.8 Å", "on_the_relaxed_bare_face": "each element's outermost atom lies at a depth of 0.0 Å for Sr, 0.6 Å for P and 2.6 Å for O", "note": "The lattice lengths are the unstrained crystal's, and the bare levels the strained film's.", "hse06_gap_eV": 1.91, "r2scan_rvv10_gap_without_spin_orbit_coupling_eV": 1.52, "spin_orbit_coupling_included": true, "bare_ionisation_energy_eV": 3.77, "bare_electron_affinity_eV": 1.87}, "fit": "1 cell of Sr₄P₂O(001) on 2 of CaO(100), with [100] along [001], in 23.0 Å² and 53 atoms; the film is strained by −0.1% and −0.1% in the plane and +0.2% along its normal", "values": {"valence_offset_eV": 2.49, "conduction_offset_eV": -0.91, "work_of_separation_J_per_m2": 0.64, "shortest_distance_across_A": 2.55, "interface_dipole_eV": 1.07, "alignment": "straddling (type I), with the lower conduction edge in Sr₄P₂O and the higher valence edge in Sr₄P₂O"}, "standard_errors": {}, "definitions": {"valence_offset_eV": "The film's valence edge less the substrate's.", "conduction_offset_eV": "The film's conduction edge less the substrate's.", "work_of_separation_J_per_m2": "The energy to part the interface into two relaxed slabs, with the film still strained.", "shortest_distance_across_A": "The shortest distance between an atom of the substrate and one of the film.", "interface_dipole_eV": "How far joining raises the film's levels against the substrate's, from where a common vacuum level puts them."}, "search": ["the learned potential PET-MAD, with D3's dispersion, relaxed 32 placings, and has a work of separation of 0.67 J/m² for this one", "CaO ends, before relaxing and in one cell of its face, in CaO, CaO at 2.4 Å", "Sr₄P₂O ends, before relaxing and in one cell of its face, in Sr, P at 0.6 Å, Sr₂O at 2.8 Å"], "other_endings": [], "bonding": "shortest distance across 2.55 Å (Sr–O, the film's atom first); contacts within 1.17 times their covalent radii and 0.7 Å of both atoms' shortest: Sr–O 4.4 per nm² at 2.55 Å", "structure": {"cell_A": [[3.389, 3.389, 0.0], [-3.389, 3.389, 0.0], [0.0, 0.0, 56.0]], "symbols": "Ca O Ca O Ca O Ca O Ca O Ca O Ca O Ca O Ca O Ca O Ca O Ca O Ca O Ca O Ca O Ca O Sr P Sr Sr O P Sr Sr P Sr Sr O P Sr Sr P Sr Sr O P Sr", "substrate_atoms": 32, "positions_from_the_learned_potential_A": [[-1.69, 5.08, 7.53], [-0.0, 6.78, 7.56], [0.0, 6.78, 9.9], [1.69, 1.69, 9.91], [1.69, 1.69, 12.29], [0.0, 0.0, 12.29], [0.0, 0.0, 14.69], [1.69, 1.69, 14.69], [1.69, 1.69, 17.08], [0.0, 0.0, 17.08], [-0.0, 0.0, 19.48], [1.69, 1.69, 19.48], [1.69, 1.7, 21.85], [-3.38, 3.39, 21.89], [-3.35, 3.38, 24.27], [1.69, 1.73, 24.07], [1.7, 5.08, 7.53], [-0.0, 3.39, 7.56], [0.0, 3.39, 9.9], [1.69, 5.08, 9.91], [1.69, 5.08, 12.29], [0.0, 3.39, 12.29], [0.0, 3.39, 14.69], [1.69, 5.08, 14.69], [1.69, 5.08, 17.08], [0.0, 3.39, 17.08], [-0.0, 3.39, 19.48], [1.69, 5.08, 19.48], [1.7, 5.07, 21.86], [-0.01, 3.39, 21.89], [-0.03, 3.4, 24.28], [1.7, 5.04, 24.5], [1.81, 4.65, 48.47], [-1.57, 4.63, 47.9], [0.12, 6.33, 45.76], [0.12, 2.94, 45.76], [1.82, 4.64, 45.87], [-1.58, 4.64, 43.56], [1.81, 4.64, 42.92], [-1.58, 4.64, 40.53], [1.81, 4.64, 39.89], [0.12, 2.94, 37.73], [0.12, 6.33, 37.73], [-1.58, 4.64, 37.73], [1.81, 4.64, 35.57], [-1.58, 4.64, 34.94], [1.81, 4.64, 32.54], [-1.58, 4.64, 31.9], [0.11, 6.33, 29.74], [0.14, 2.93, 29.72], [1.81, 4.65, 29.72], [-1.55, 4.55, 27.54], [1.75, 4.81, 27.01]], "relaxed_positions_A": [[-1.69, 5.08, 7.53], [-0.0, 6.78, 7.56], [0.0, 6.78, 9.9], [1.69, 1.69, 9.91], [1.69, 1.69, 12.29], [0.0, 0.0, 12.29], [0.0, 0.0, 14.69], [1.69, 1.69, 14.69], [1.69, 1.69, 17.08], [0.0, 0.0, 17.08], [0.0, 0.0, 19.48], [1.69, 1.69, 19.48], [1.7, 1.69, 21.85], [-3.38, 3.38, 21.89], [-3.36, 3.36, 24.26], [1.69, 1.7, 24.06], [1.7, 5.08, 7.53], [-0.0, 3.39, 7.56], [0.0, 3.39, 9.9], [1.69, 5.08, 9.91], [1.69, 5.08, 12.29], [0.0, 3.39, 12.29], [0.0, 3.39, 14.69], [1.69, 5.08, 14.69], [1.69, 5.08, 17.08], [0.0, 3.39, 17.08], [0.0, 3.39, 19.48], [1.69, 5.08, 19.48], [1.7, 5.07, 21.87], [-0.0, 3.38, 21.89], [-0.02, 3.38, 24.27], [1.71, 5.03, 24.49], [1.8, 4.71, 48.47], [-1.58, 4.7, 47.91], [0.11, 6.4, 45.76], [0.11, 3.01, 45.76], [1.8, 4.71, 45.87], [-1.59, 4.71, 43.57], [1.8, 4.71, 42.93], [-1.59, 4.71, 40.53], [1.8, 4.71, 39.9], [0.1, 3.01, 37.74], [0.1, 6.4, 37.74], [-1.59, 4.71, 37.74], [1.8, 4.71, 35.58], [-1.59, 4.71, 34.94], [1.8, 4.71, 32.55], [-1.59, 4.71, 31.91], [0.09, 6.4, 29.75], [0.12, 3.0, 29.74], [1.8, 4.72, 29.73], [-1.58, 4.66, 27.56], [1.75, 4.86, 27.03]], "largest_force_eV_per_A": 0.079}, "run_times": ["structure search with the learned potential PET-MAD and D3 (53 atoms): 100 s on 16 vCPUs (AMD EPYC).", "r²SCAN+rVV10 potentials and edges of a bulk crystal in our DFT code, 2 runs (2 to 7 atoms): 4 to 6 s each on 16 vCPUs (AMD EPYC).", "HSE06 band edges of a bulk crystal in our DFT code, 2 runs (2 to 7 atoms): 9 s each on 16 vCPUs (AMD EPYC).", "r²SCAN+rVV10 relaxation of a slab in our DFT code, 3 runs (21 to 53 atoms): 27 to 106 s each on 16 vCPUs (AMD EPYC).", "r²SCAN+rVV10 single point of a slab in our DFT code, 3 runs (21 to 53 atoms): 12 to 81 s each on 16 vCPUs (AMD EPYC)."]}